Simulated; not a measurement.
{"film": "amorphous InGaZnO₄", "defect": "one added F", "series": "Added F atoms in amorphous InGaZnO₄, from site to site", "method": "Plane-wave PAW DFT in our DFT code, at the one k-point (¼, ¼, ¼) and at the film's own fixed lattice. r²SCAN found the structures, with the middle of a smooth cutoff at 330 eV in the searches and then at 540 eV. HSE06, DD-PBE0 and HISS are single points at those structures, at 510 eV. DD-PBE0 has 1/ε∞ = 0.276 of exact exchange, by the film's calculated ε∞, and HISS is a double range-separated hybrid. An even number of electrons was relaxed without spin, and then tested for a lower magnetic state in r²SCAN, but not in the hybrids. \"HSE06, relaxed\" is no single point, but has each structure converged again in HSE06. At each charge DFT relaxed starting structures about the site. Where a first round of those gave a form of the wanted sort, with an even number of electrons, a learned potential proposed more. The lowest form of that sort was taken, which needn't be the lowest in the cell. Where hops were searched, it then settled, step by step, into any lower minimum that it reaches with its charge kept, either over less than 0.2 eV or, if that minimum is no hop away, by a way no higher than its lowest hop. The film wasn't annealed about it. Only the ion F⁻ was searched, between the film's atoms or in the place of an O that it pushes out. The first starts lay within about 3.5 Å of the chosen O, and were followed wherever they relaxed to. A hop moves the defect by over 1.5 Å, or changes which anions are bonded to each other. It keeps its charge all the way, and in r²SCAN has a barrier back of at least 0.15 eV. Ways on which the charge leaves for a band weren't aimed at, and don't count. A move of under 2.5 Å counts only if the ion both loses a metal and gains one. Changing places with an O was hardly searched. A hop may only cross the void that it's in, and leaving that can take several times as much, so the lowest doesn't show how mobile it is. A hop's barrier is r²SCAN's highest saddle over the start, with no zero-point energy or correction for images. Where it has several, those within 0.1 eV of that one were tested too, and some lower ones, as where its prefactor is large. Its rate adds the waiting time over any of them that lengthens the wait by a quarter or more in some method. An untested one may still be the slowest. A rate is along that one way, and counts no time in any minimum but the start. A hop's end may fall further. A single hop may be undone, so these aren't the activation energies of diffusion. Climbing-image nudged elastic bands (NEBs) ran towards the likeliest neighbouring minima. A saddle was sought at each hump, and any that converged was relaxed down both sides, until saddles, or NEBs with no hump, joined the two ends, or a few rounds had run. The lowest hops found are given, with each sort of end in turn. Rates are from harmonic transition-state theory with quantum modes and no thermal expansion, times Skodje and Truhlar's tunnelling factor for a parabolic barrier. A prefactor is one saddle's rate divided by exp(−barrier/kT), so it includes the zero-point energy, which the barrier leaves out. Every method's rate has r²SCAN's prefactor, in which any other mode within 15 cm⁻¹ of zero counts as 15. The modes are the whole cell's, at the lower cutoff. Structures and charges are r²SCAN's. A way that was still unjoined after a few rounds of NEBs was dropped, unless those put it under every joined hop, in which case more were run. In, Ga and Zn count as bonded to O, F or N within 2.65, 2.35 and 2.5 Å, and to Cl within 0.35 more. Two anions are bonded within 2.1 Å, or 2.3 with Cl. A metal's count of O leaves out an added O₂. Its bond to O is broken or made if it passes that length by 0.15 Å on both sides.", "film's_making": "The film is modelled by 8 cubic, periodic and stoichiometric cells of 168 atoms, with no surface and no hydrogen of their own. A learned potential cooled each from a melt, at 10 K/ps from 1,900 to 700 K, at no pressure. r²SCAN relaxed the cells to zero pressure, though a cube keeps a shear stress of about 1 GPa, and aged them: it put a vacancy (neutral, and +2) or a proton at each O, or a hydride beside each metal atom, relaxed, undid that and relaxed again, and kept any form that was over 0.04 eV lower with no O–O or metal–metal bond. A wider search can still find lower ones. A sputtered or ALD film isn't made so, and its structure may differ.", "known_errors": "At 14 sites of seven such defects in two compositions, r²SCAN's search was repeated with about twice the starts and paths. Two, of F and Cl in an O's place, found lower starts and hadn't ended. Of the others' 14 lowest barriers, eight stayed within 0.05 eV, and six fell, by 3 to 23%, so a lower hop is often missed. Converged again in cells four times as large, in r²SCAN at the lower cutoff, 13 barriers moved by 0.06 eV (root mean square; 4% of their mean), and one of them by about 20%. Another, which moves 26 atoms, didn't converge there. At the same structures, 94 r²SCAN barriers, none of them O₂'s, differed in VASP by 0.05 eV (root mean square; 4% of their mean), and the oxide ion's by 9%. Against the RPA at the same structures, 131 barriers of F, Cl, N₂ and the oxide ion differed by 8% in r²SCAN, 4% in HSE06, 5% in DD-PBE0 and 14% in HISS (root mean squares, over their mean of 1.3 eV). These defects' prefactors weren't tested, and nor was the harmonic approximation.", "lab_check": "We know of no measured barrier or rate that is surely this defect's, so these values are unchecked.", "cell": {"atoms": "In24 Ga24 Zn24 O96", "side_Å": 12.75, "film's_density_g/cm³": 5.84}, "site": "cell 6, site 73, an O that was chosen at random, apart from its cell's others", "charges": [{"charge": "−1", "start": {"it_is": "a fluoride ion", "its_anions": [{"atom": "F", "its_metals_(and_how_many_O_each_has)": "Zn at 1.96 Å (4 O), In at 2.11 Å (6 O), Zn at 2.38 Å (5 O)", "Bader_charge_e": -0.8}]}, "search": "21 relaxations at neighbouring places, 35 NEBs and 35 saddles, some of which may be the same", "hops": [{"hop": "F moves to another place", "its_move_Å": 3.33, "its_metals": {"kept": "Zn", "lost": "InZn", "gained": "InZn2"}, "saddles_on_the_way": 1, "film's_change": {"furthest_move": "F by 3.33 Å", "move_over_0.5_Å": "1 F and 1 O", "bonds_broken": "1 In–O and 1 Zn–O", "bonds_made": "1 In–O"}, "saddle": {"its_unstable_mode_moves_most": "F", "its_anions": [{"atom": "F", "its_metals_(and_how_many_O_each_has)": "Zn at 1.90 Å (4 O), In at 2.17 Å (5 O), Zn at 2.32 Å (5 O)", "Bader_charge_e": -0.8}], "atoms_within_3.5_Å_of_the_moving_F_xyz": "F 0.00 0.00 0.00; Zn -1.77 -0.68 0.04; In 1.79 0.31 1.19; Zn -0.02 2.05 -1.07; O -1.81 1.27 -1.07; O 2.30 -0.61 -0.74; O -0.76 -2.40 0.66; O 0.29 -0.16 2.63; In 1.19 -2.37 -0.49; O 1.68 2.21 -0.05; O 0.30 0.74 -2.78; Zn -1.57 0.00 -2.54; O 1.71 -2.03 1.58; Ga 0.04 -1.97 2.51; Zn -0.68 1.34 3.10; O -2.78 -1.31 -1.56", "imaginary_wavenumber_cm⁻¹": 67}, "end": {"it_is": "a fluoride ion", "its_anions": [{"atom": "F", "its_metals_(and_how_many_O_each_has)": "Zn at 1.96 Å (4 O), In at 2.20 Å (6 O), Zn at 2.34 Å (5 O), Zn at 2.34 Å (4 O)", "Bader_charge_e": -0.8}]}, "end_over_the_start_eV": {"r²SCAN": 0.85, "HSE06": 0.84, "DD-PBE0": 0.85, "HISS": 0.85, "HSE06, relaxed": 0.83}, "barrier_eV": {"r²SCAN": 1.03, "HSE06": 1.04, "DD-PBE0": 1.05, "HISS": 1.05, "HSE06, relaxed": 1.03}, "barrier's_range_across_methods": {"eV": 0.02, "percent_of_their_mean": 2}, "zero-point_change_eV": 0.01, "rates": {"100 °C": {"prefactor_THz": 3.8, "log10_of_the_rate_per_second": {"r²SCAN": -1.3, "HSE06": -1.5, "DD-PBE0": -1.6, "HISS": -1.6, "HSE06, relaxed": -1.3}, "range_in_decades": 0.3}, "250 °C": {"prefactor_THz": 4.1, "log10_of_the_rate_per_second": {"r²SCAN": 2.7, "HSE06": 2.6, "DD-PBE0": 2.5, "HISS": 2.5, "HSE06, relaxed": 2.7}, "range_in_decades": 0.2}, "400 °C": {"prefactor_THz": 4.3, "log10_of_the_rate_per_second": {"r²SCAN": 4.9, "HSE06": 4.8, "DD-PBE0": 4.8, "HISS": 4.8, "HSE06, relaxed": 4.9}, "range_in_decades": 0.2}}}, {"hop": "F moves to another place", "its_move_Å": 1.83, "its_metals": {"kept": "Zn", "lost": "InZn", "gained": "Ga"}, "saddles_on_the_way": 3, "film's_change": {"furthest_move": "O by 1.90 Å", "move_over_0.5_Å": "2 O, 1 F, 2 Zn and 1 In", "bonds_broken": "2 In–O and 4 Zn–O", "bonds_made": "5 In–O, 1 Ga–O and 1 Zn–O"}, "saddle": {"its_unstable_mode_moves_most": "O", "its_anions": [{"atom": "F", "its_metals_(and_how_many_O_each_has)": "Zn at 1.91 Å (3 O), In at 2.17 Å (6 O)", "Bader_charge_e": -0.79}], "moving_O's_metals": "Ga at 1.76 Å (5 O), Zn at 1.84 Å (4 O)", "atoms_within_3.5_Å_of_the_moving_O_xyz": "O 0.00 0.00 0.00; Ga 0.03 0.48 -1.69; Zn -0.47 -0.15 1.77; Zn 0.23 2.47 0.62; O 0.28 2.43 -1.34; O 1.34 0.05 2.55; O -2.08 -1.18 1.67; O -1.77 1.18 -2.08; O 1.80 0.44 -2.34; Zn -2.14 -2.30 0.03; O -0.83 1.70 2.58; O -0.31 -0.87 -3.11; Zn 2.97 -0.34 1.53; O 1.67 -2.59 1.62; O 3.38 -0.81 -0.32"}, "end": {"it_is": "a fluoride ion", "its_anions": [{"atom": "F", "its_metals_(and_how_many_O_each_has)": "Zn at 1.90 Å (3 O), Ga at 2.30 Å (4 O)", "Bader_charge_e": -0.8}]}, "end_over_the_start_eV": {"r²SCAN": 1.08, "HSE06": 1.07, "DD-PBE0": 1.07, "HISS": 1.1, "HSE06, relaxed": 1.06}, "barrier_eV": {"r²SCAN": 1.31, "HSE06": 1.34, "DD-PBE0": 1.35, "HISS": 1.39, "HSE06, relaxed": 1.3}, "barrier's_range_across_methods": {"eV": 0.09, "percent_of_their_mean": 7}, "notes": ["It has no rates, as the start or the saddle has another imaginary mode, or the saddle none."]}], "barriers_of_the_other_hops_that_were_found,_in_r²SCAN_at_the_lower_cutoff_eV": [1.65, 2.2, 2.4]}], "note_on_the_runs": "A run of rough relaxations has up to four, with the time of all and the steps of the longest.", "run_times": ["rough r²SCAN relaxations of a search, in our DFT code, 6 runs (169 atoms): 134 to 2,707 s each on 4 vCPUs (AMD EPYC, Intel Xeon).", "rough r²SCAN bands, with their saddles and descents, in our DFT code, 35 runs (169 atoms): 460 to 3,421 s each on 4 vCPUs (AMD EPYC, Intel Xeon).", "r²SCAN saddle search and single point, in our DFT code, 2 runs (169 atoms): 328 to 458 s each on 8 vCPUs (AMD EPYC, Intel Xeon).", "single points in HSE06, DD-PBE0, HISS, with the search for lower states, in our DFT code, 4 runs (169 atoms): 39 to 69 s each on one H100.", "HSE06 saddle search and single point, in our DFT code, 2 runs (169 atoms): 34 to 37 s each on one H100.", "r²SCAN relaxation and single point, in our DFT code, 2 runs (169 atoms): 368 to 418 s each on 8 vCPUs (Intel Xeon).", "HSE06 relaxation and single point, in our DFT code, 2 runs (169 atoms): 23 to 37 s each on one H100.", "the whole cell's rough r²SCAN force constants, by finite differences, in our DFT code, 3 runs (169 atoms): 211 to 259 s each on one H100."]}